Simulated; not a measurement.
{"material": "I4/mcm BaTe₂(100) on Fm-3m PbSe(111)", "family": "junctions of semiconductors and insulators", "design": {"substrate": "PbSe", "film": "BaTe2", "fit": 1}, "method": "One abrupt interface between two stoichiometric slabs in vacuum, at 0 K, with the film strained to the substrate. Indices are on the axes of each space group's standard setting. Each crystal was relaxed beforehand in r²SCAN+rVV10 in VASP. The learned potential PET-MAD ranked its faces and endings, and with D3 chose the arrangement, and but for magnetic metals and some other magnets set the film's thinning and inner displacements and each slab's far face, which DFT holds as they are. r²SCAN+rVV10 in our DFT code (PAW, 480 eV, dipole correction) relaxed up to 6 Å on each side of the interface, and the same atoms of each slab alone, for up to three pairs of endings. The values are those of the pair with the highest work of separation less the cost of its two cuts, which is the potential's less what the bare slabs gain in DFT. Band edges are those of the unstrained bulk crystals in HSE06, plus any spin–orbit shift, lined up by the atoms' potentials in each slab's middle, and followed to the interface along any field there. The spin–orbit shifts of PbSe are HSE06's own, on that build. They're how far the whole zone's edges move, against the mean potential, when the coupling is turned on. The spin–orbit shifts of BaTe₂ are from r²SCAN in VASP.", "check_against_measurements": {"summary": "The valence offsets were compared with published measurements on 103 pairs, whatever face was measured, and the conduction offsets on 40, many of them derived from measured gaps. They were 0.91 and 0.93 eV off (root mean square). Half of the valence offsets were within 0.38 eV, but 19 missed by over 1 eV, and the worst by 3.9 eV. Sorted afterwards, those with a face that is said to be made neutral by a partly filled plane, or with a warning of a field, did no better than predicting no change, and those with a gap of over 6 eV were about 1.2 eV off. The work and the dipole are unchecked. About a fifth of the library was added after this comparison: most of its magnets, ordered alloys and semimetals, every crystal of over 24 atoms, and those with Pr, Nd or a noble gas.", "properties": {"valence offset": {"bar": "missed, with a mean error in a change of 0.92 eV, against a bar of 0.35 and 1.76 for predicting no change", "least_change_taken_as_resolved": "0.95 eV"}, "conduction offset": {"bar": "missed, with a mean error in a change of 0.70 eV, against a bar of 0.35 and 1.42 for predicting no change", "least_change_taken_as_resolved": "0.95 eV"}}}, "known_limit": "Our DFT code often warns that a k-mesh, which is shifted off Γ, lacks the crystal's symmetry. For 107 bulk crystals with that warning, the HSE06 gaps were within 0.1 eV of VASP's. Its effect on the slabs is untested.", "warnings": ["Nothing tests how far the two crystals would react in time, or whether this interface could be grown. Other faces, endings or oxygen contents can give very different values."], "caution": "Some of these results are doubtful; see the notes after them.", "substrate": {"formula": "PbSe", "space_group": "Fm-3m", "lattice_lengths_A": [6.145, 6.145, 6.145], "face": "(111)", "cells_in_the_ending": 2, "outer_planes_before_relaxing": "Pb, Se₂ at 1.8 Å", "on_the_relaxed_bare_face": "each element's outermost atom lies at a depth of 0.0 Å for Pb and 1.3 Å for Se", "hse06_gap_eV": 0.15, "r2scan_rvv10_gap_without_spin_orbit_coupling_eV": 0.57, "spin_orbit_coupling_included": true, "bare_ionisation_energy_eV": 4.08, "bare_electron_affinity_eV": 3.92}, "film": {"formula": "BaTe2", "space_group": "I4/mcm", "lattice_lengths_A": [7.206, 7.206, 8.941], "face": "(100)", "cells_in_the_ending": 1, "outer_planes_before_relaxing": "Te₂, Ba₂ at 1.0 Å, Te₂ at 2.0 Å", "on_the_relaxed_bare_face": "each element's outermost atom lies at a depth of 0.0 Å for Te and 1.1 Å for Ba", "note": "The lattice lengths are the unstrained crystal's, and the bare levels the strained film's.", "hse06_gap_eV": 1.06, "r2scan_rvv10_gap_without_spin_orbit_coupling_eV": 0.75, "spin_orbit_coupling_included": true, "bare_ionisation_energy_eV": 4.3, "bare_electron_affinity_eV": 3.24}, "fit": "1 cell of BaTe₂(100) on 4 of PbSe(111), with [010] along [11-2], in 65.4 Å² and 98 atoms; the film is strained by +4.4% and −2.8% in the plane and −0.8% along its normal", "values": {"valence_offset_eV": -0.02, "conduction_offset_eV": 0.89, "work_of_separation_J_per_m2": 0.5, "shortest_distance_across_A": 3.22, "interface_dipole_eV": 0.21, "alignment": "between types I and II, as the two valence edges are nearly level"}, "standard_errors": {}, "definitions": {"valence_offset_eV": "The film's valence edge less the substrate's.", "conduction_offset_eV": "The film's conduction edge less the substrate's.", "work_of_separation_J_per_m2": "The energy to part the interface into two relaxed slabs, with the film still strained.", "shortest_distance_across_A": "The shortest distance between an atom of the substrate and one of the film.", "interface_dipole_eV": "How far joining raises the film's levels against the substrate's, from where a common vacuum level puts them."}, "search": ["the learned potential PET-MAD, with D3's dispersion, relaxed 32 placings, and has a work of separation of 0.50 J/m² for this one", "PbSe(111) is made neutral by a partly filled outer plane, and ends, before relaxing and in 2 cells of its face, in Pb, Se₂ at 1.8 Å", "BaTe₂ ends, before relaxing and in one cell of its face, in Te₂, Ba₂ at 1.0 Å, Te₂ at 2.0 Å"], "other_endings": [], "bonding": "shortest distance across 3.22 Å (Te–Pb, the film's atom first); contacts within 1.17 times their covalent radii and 0.7 Å of both atoms' shortest: Te–Pb 3.1 per nm² at 3.22 Å, Ba–Se 3.1 per nm² at 3.48 Å", "structure": {"cell_A": [[-6.518, -3.763, 0.0], [4.345, -7.526, 0.0], [0.0, 0.0, 64.0]], "symbols": "Pb Se Se Pb Pb Se Se Pb Pb Se Se Pb Pb Se Se Pb Pb Se Se Pb Pb Se Se Pb Pb Se Se Pb Pb Se Se Pb Pb Se Se Pb Pb Se Se Pb Pb Se Se Pb Pb Se Se Pb Pb Se Se Pb Pb Se Se Pb Te Te Ba Ba Te Te Te Te Ba Ba Te Te Te Te Ba Ba Te Te Te Te Ba Ba Te Te Te Te Ba Ba Te Te Te Te Ba Ba Te Te Te Te Ba Ba Te Te", "substrate_atoms": 56, "positions_from_the_learned_potential_A": [[-0.1, -5.08, 7.43], [-2.11, -6.23, 8.93], [-0.09, -2.56, 8.81], [2.16, -3.78, 10.74], [-2.23, -3.79, 10.61], [0.05, -4.98, 12.5], [-4.4, -5.05, 12.43], [-2.17, -6.27, 14.24], [-0.0, -2.51, 14.24], [2.17, -3.76, 16.01], [-2.17, -3.76, 16.01], [-0.0, -5.02, 17.79], [-4.35, -5.02, 17.79], [-2.17, -6.27, 19.56], [-0.0, -2.51, 19.56], [2.17, -3.76, 21.34], [-2.17, -3.76, 21.34], [-0.0, -5.02, 23.11], [-4.35, -5.02, 23.11], [-2.17, -6.27, 24.88], [-0.0, -2.51, 24.88], [2.15, -3.78, 26.58], [-2.17, -3.79, 26.68], [0.1, -4.96, 28.64], [-4.36, -5.02, 28.32], [-2.23, -6.31, 30.08], [-0.03, -2.49, 30.48], [-2.28, -3.81, 31.56], [-2.28, -1.32, 7.43], [0.06, -9.99, 8.93], [2.08, -6.32, 8.81], [-0.01, -0.01, 10.74], [-0.06, -7.55, 10.61], [2.23, -8.75, 12.5], [-2.22, -8.81, 12.43], [-0.0, -10.03, 14.24], [2.17, -6.27, 14.24], [-0.0, -0.0, 16.01], [-0.0, -7.53, 16.01], [2.17, -8.78, 17.79], [-2.17, -8.78, 17.79], [-0.0, -10.03, 19.56], [2.17, -6.27, 19.56], [-0.0, -0.0, 21.34], [-0.0, -7.53, 21.34], [2.17, -8.78, 23.11], [-2.17, -8.78, 23.11], [-4.35, -2.51, 24.88], [2.17, -6.27, 24.88], [-6.5, -3.75, 26.57], [-0.01, -7.51, 26.68], [-2.07, -1.2, 28.59], [-2.18, -8.79, 28.31], [-4.35, -2.52, 29.89], [2.18, -6.3, 30.47], [-0.1, -7.6, 31.56], [-2.3, -6.36, 56.56], [-2.48, -1.45, 56.57], [3.04, -5.79, 55.49], [0.86, -2.02, 55.49], [-0.48, -5.3, 54.76], [-4.31, -2.5, 54.76], [-1.08, -0.63, 53.02], [-3.71, -7.17, 53.02], [-2.4, -3.9, 52.07], [-0.22, -7.66, 52.08], [-1.54, -10.91, 51.08], [1.09, -4.41, 51.08], [-2.16, -6.29, 49.44], [1.72, -9.04, 49.44], [3.04, -5.78, 48.46], [0.87, -2.02, 48.48], [-0.45, -5.27, 47.51], [-4.34, -2.53, 47.5], [-1.08, -0.65, 45.87], [-3.71, -7.15, 45.86], [-2.4, -3.9, 44.89], [-0.22, -7.66, 44.91], [-1.54, -10.91, 43.93], [1.09, -4.41, 43.93], [-2.16, -6.29, 42.29], [1.72, -9.04, 42.29], [3.04, -5.78, 41.31], [0.87, -2.02, 41.33], [-0.45, -5.27, 40.36], [-4.34, -2.53, 40.35], [-1.08, -0.65, 38.72], [-3.71, -7.15, 38.71], [-2.39, -3.89, 37.74], [-0.22, -7.66, 37.76], [-5.98, -3.46, 36.6], [1.19, -4.33, 36.62], [-2.43, -6.42, 35.14], [-2.34, -1.35, 35.17], [3.04, -5.78, 33.97], [0.87, -2.01, 33.96], [-0.37, -5.23, 33.7], [-0.08, -10.08, 33.74]], "relaxed_positions_A": [[-0.1, -5.08, 7.43], [-2.11, -6.23, 8.93], [-0.09, -2.56, 8.81], [2.16, -3.78, 10.74], [-2.23, -3.79, 10.61], [0.05, -4.98, 12.5], [-4.4, -5.05, 12.43], [-2.17, -6.27, 14.24], [0.0, -2.51, 14.24], [2.17, -3.76, 16.01], [-2.17, -3.76, 16.01], [0.0, -5.02, 17.79], [-4.35, -5.02, 17.79], [-2.17, -6.27, 19.56], [0.0, -2.51, 19.56], [2.17, -3.76, 21.34], [-2.17, -3.76, 21.34], [0.0, -5.02, 23.11], [-4.35, -5.02, 23.11], [-2.17, -6.27, 24.88], [0.0, -2.51, 24.88], [2.13, -3.79, 26.61], [-2.16, -3.78, 26.71], [0.08, -4.97, 28.58], [-4.37, -5.03, 28.33], [-2.28, -6.34, 30.11], [0.01, -2.47, 30.48], [-2.26, -3.81, 31.53], [-2.28, -1.32, 7.43], [0.06, -9.99, 8.93], [2.08, -6.32, 8.81], [-0.01, -0.01, 10.74], [-0.06, -7.55, 10.61], [2.23, -8.75, 12.5], [-2.22, -8.81, 12.43], [0.0, -10.03, 14.24], [2.17, -6.27, 14.24], [0.0, 0.0, 16.01], [0.0, -7.53, 16.01], [2.17, -8.78, 17.79], [-2.17, -8.78, 17.79], [0.0, -10.03, 19.56], [2.17, -6.27, 19.56], [0.0, 0.0, 21.34], [0.0, -7.53, 21.34], [2.17, -8.78, 23.11], [-2.17, -8.78, 23.11], [-4.35, -2.51, 24.88], [2.17, -6.27, 24.88], [-6.52, -3.77, 26.59], [-0.01, -7.5, 26.71], [-2.08, -1.2, 28.58], [-2.2, -8.8, 28.33], [-4.39, -2.54, 29.93], [2.21, -6.29, 30.48], [-0.09, -7.58, 31.53], [-2.3, -6.36, 56.5], [-2.48, -1.45, 56.51], [3.04, -5.78, 55.44], [0.87, -2.02, 55.44], [-0.47, -5.29, 54.7], [-4.31, -2.5, 54.7], [-1.08, -0.63, 52.96], [-3.71, -7.17, 52.96], [-2.39, -3.9, 52.01], [-0.22, -7.66, 52.03], [-1.54, -10.91, 51.02], [1.09, -4.41, 51.02], [-2.16, -6.29, 49.38], [1.72, -9.03, 49.38], [3.04, -5.78, 48.4], [0.87, -2.01, 48.43], [-0.45, -5.27, 47.45], [-4.34, -2.52, 47.45], [-1.07, -0.65, 45.81], [-3.71, -7.15, 45.8], [-2.39, -3.9, 44.83], [-0.22, -7.66, 44.85], [-1.54, -10.91, 43.87], [1.09, -4.41, 43.87], [-2.16, -6.29, 42.23], [1.72, -9.03, 42.23], [3.04, -5.78, 41.25], [0.87, -2.01, 41.28], [-0.45, -5.27, 40.3], [-4.34, -2.52, 40.3], [-1.07, -0.65, 38.66], [-3.71, -7.15, 38.66], [-2.39, -3.89, 37.65], [-0.21, -7.66, 37.67], [-5.98, -3.46, 36.52], [1.21, -4.32, 36.53], [-2.46, -6.45, 35.11], [-2.28, -1.32, 35.12], [3.05, -5.77, 33.81], [0.88, -2.01, 33.82], [-0.38, -5.24, 33.72], [-0.04, -10.06, 33.75]], "largest_force_eV_per_A": 0.054}, "notes_on_the_results": {"warnings": ["PbSe's bare levels, and so the dipole, are those of its partly filled plane, and may be far from a real surface's. So may the line-up, where the crystals hardly bond.", "Spin–orbit coupling may close or invert PbSe's gap, so its edges may be out by a few tenths of an eV.", "The comparison with measurements had no search of the whole zone, and took every spin–orbit shift from r²SCAN, so it doesn't test how the edges of PbSe are found here."]}, "run_times": ["structure search with the learned potential PET-MAD and D3 (98 atoms): 217 s on 16 vCPUs (AMD EPYC).", "r²SCAN+rVV10 potentials and edges of a bulk crystal in our DFT code, 2 runs (2 to 6 atoms): 4 to 13 s each on 16 vCPUs (AMD EPYC, Intel Xeon).", "HSE06 band edges of a bulk crystal in our DFT code, 2 runs (2 to 6 atoms): 6 to 25 s each on 16 vCPUs (AMD EPYC).", "r²SCAN+rVV10 relaxation of a slab in our DFT code, 3 runs (42 to 98 atoms): 49 to 348 s each on 16 vCPUs (AMD EPYC, Intel Xeon).", "r²SCAN+rVV10 single point of a slab in our DFT code, 3 runs (42 to 98 atoms): 45 to 207 s each on 16 vCPUs (AMD EPYC).", "HSE06 band edges of PbSe, at listed points and over the zone, in our DFT code (2 atoms): 9 s on 16 vCPUs (Intel Xeon).", "HSE06 band edges of PbSe over the zone, without and with spin–orbit coupling, each started from r²SCAN, in our DFT code (2 atoms): 41 s on 16 vCPUs (Intel Xeon).", "HSE06 band edges of BaTe₂, at listed points and over the zone, in our DFT code (6 atoms): 19 s on 16 vCPUs (AMD EPYC)."]}